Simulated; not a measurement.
{"title": "Rh dissolved in NbB₂", "series": ["Guests in NbB₂, between the sites", "Guests in NbB₂, on the B site", "Guests in NbB₂, on the Nb site", "Rh in conducting borides, oxides and phosphides, between the sites", "Rh in conducting borides, oxides and phosphides, on a metal's site", "Rh in conducting borides, oxides and phosphides, on a non-metal's site"], "method": "Plane-wave PAW DFT in our DFT code, in a neutral periodic cell of the ideal crystal, of fixed size, at 0 K, with no zero-point energy or spin–orbit coupling. The learned potentials PET-MAD-S 1.6 and PET-OMat-S 1.0 proposed starting structures, and give none of the values. r²SCAN relaxed them with quicker settings: a 2×2×2 k-mesh, a smearing of 0.2 eV, coarser grids, larger cores for a host's late metals, and plane waves that fade out around 390 eV. r²SCAN's energies are single points at those structures, on a 6×6×5 mesh (interpolated from a coarser one) with that cutoff at 450 eV and a search for lower electronic and magnetic states, and are extrapolated from a smearing of 0.1 eV to none. PBEsol, RPBE and optB86b-vdW gave single points on the coarse mesh, with spin only where r²SCAN has moments and with those structures stretched to each one's own lattice, and take r²SCAN's correction for the mesh.", "definitions": "A solution energy is that of putting one guest atom in the crystal, and is positive where that costs energy. The guest comes from face-centred cubic Rh. A removed host atom joins its own pure element (body-centred cubic Nb; α-rhombohedral B), so energies for different sites aren't for one equilibrium. A relaxation volume is by how much the defect would swell the crystal at a fixed shape (which the bulk modulus also assumes), from the cell's pressure. The strain energy is roughly what that swelling would take off the solution energy, and hasn't been taken off.", "known_errors": "These solution energies haven't been checked against measurements. In tests, a final mesh 1.6 times as dense moved 9 solution energies by 0.03 eV on average (0.9% of their size, and 0.06 eV at most). Cells of twice the size moved 15 solution energies by 0.05 eV on average (1.4% of their size, and 0.19 eV at most). VASP in our DFT code's place moved 9 solution energies by 0.01 eV on average (0.3% of their size, and 0.03 eV at most).", "host": {"name": "NbB₂", "structure": "AlB₂ type", "space_group": "P6/mmm (191)", "r²SCAN lattice constants, Å": [3.102, 3.102, 3.324], "r²SCAN bulk modulus, GPa": 297, "supercell": "192 sites, at least 12.41 Å from their images", "formation energy, eV per atom": {"r²SCAN": -0.75, "PBEsol": -0.79, "RPBE": -0.71, "optB86b-vdW": -0.74}, "r²SCAN mean Bader charges, e": {"Nb": 1.42, "B": -0.71}}, "sites": {"on the Nb site": {"solution energy, eV": {"against pure Nb": {"r²SCAN": 2.34, "PBEsol": 2.55, "RPBE": 2.28, "optB86b-vdW": 2.43}}, "agreement": "r²SCAN, PBEsol, RPBE and optB86b-vdW put it from 2.28 to 2.55 eV, a spread of 12% of r²SCAN's value.", "in r²SCAN": {"guest's nearest atoms' distances, Å": {"B": [2.17, 2.17, 2.17, 2.17, 2.17, 2.17, 2.82]}, "guest's Bader charge, e": -0.1, "guest's Bader volume, Å³": 13.5, "guest's moment, μB": 0.0, "relaxation volume, Å³": 1.4, "those distances in the perfect crystal, Å": {"B": [2.44, 2.44, 2.44, 2.44, 2.44, 2.44, 2.44, 2.44, 2.44, 2.44, 2.44, 2.44], "Nb": [3.1, 3.1, 3.1, 3.1, 3.1, 3.1]}, "guest's distance from the site, Å": 0.54, "largest move of a host atom, Å": 0.07, "strain energy of the fixed cell, eV": 0.0, "atoms around the guest (x y z from it, Å)": "B 1.58 0.91 1.18; B 0.00 1.82 1.18; B 1.58 -0.91 1.18; B -1.58 0.91 1.18; B -1.58 -0.91 1.17; B 0.00 -1.83 1.18; B 0.00 1.76 -2.20; B 0.00 -1.76 -2.20; B 1.53 0.88 -2.20; B -1.53 0.88 -2.20; B 1.53 -0.88 -2.20; B -1.53 -0.88 -2.20; Nb 0.00 0.00 2.85; Nb 1.55 2.68 -0.56; Nb -1.55 2.68 -0.56; Nb 1.55 -2.68 -0.56; Nb -1.55 -2.68 -0.56; Nb 3.10 0.00 -0.55; Nb -3.10 0.00 -0.55"}}, "on the B site": {"solution energy, eV": {"against pure B": {"r²SCAN": 1.58, "PBEsol": 1.88, "RPBE": 1.69, "optB86b-vdW": 1.78}}, "agreement": "r²SCAN, PBEsol, RPBE and optB86b-vdW put it from 1.58 to 1.88 eV, a spread of 19% of r²SCAN's value.", "in r²SCAN": {"guest's nearest atoms' distances, Å": {"B": [1.98, 1.98, 1.99]}, "guest's Bader charge, e": -1.29, "guest's Bader volume, Å³": 14.9, "guest's moment, μB": 0.0, "relaxation volume, Å³": 13.5, "those distances in the perfect crystal, Å": {"B": [1.79, 1.79, 1.79]}, "guest's distance from the site, Å": 0.0, "largest move of a host atom, Å": 0.19, "strain energy of the fixed cell, eV": 0.1, "atoms around the guest (x y z from it, Å)": "B -1.72 0.99 0.00; B 1.72 0.99 0.00; B 0.00 -1.99 0.00; Nb 0.00 1.88 1.79; Nb 0.00 1.88 -1.79; Nb -1.63 -0.95 1.79; Nb 1.63 -0.95 -1.79; Nb 1.63 -0.95 1.79; Nb -1.63 -0.95 -1.79; B -1.57 2.71 0.00; B 1.57 2.71 0.00; B 3.13 0.00 0.00; B -3.13 0.00 0.00; B 1.56 -2.72 0.00; B -1.56 -2.72 0.00; B 0.00 -0.01 3.32; B 0.00 -0.01 -3.32"}}, "added, as an interstitial": {"solution energy, eV": {"r²SCAN": 5.87, "PBEsol": 6.15, "RPBE": 5.79, "optB86b-vdW": 5.93}, "agreement": "r²SCAN, PBEsol, RPBE and optB86b-vdW put it from 5.79 to 6.15 eV, a spread of 6% of r²SCAN's value.", "in r²SCAN": {"form": "The guest is on a site of B, 0.04 Å from its centre. Empty or shared site: B (1.7 Å from the guest). An atom of B (2.0 Å from the guest) lies off the sites, 1.55 Å from an atom of B. An atom of B (2.0 Å from the guest) lies off the sites, 1.55 Å from an atom of B.", "guest's nearest atoms' distances, Å": {"B": [1.99, 1.99, 2.04, 2.04]}, "guest's moment, μB": 0.0, "relaxation volume, Å³": 23.0, "atoms around the guest (x y z from it, Å)": "B 1.70 1.04 0.00; B -1.70 1.04 0.00; B 0.00 -1.89 0.77; B 0.00 -1.89 -0.77; Nb 0.00 1.92 1.80; Nb 0.00 1.92 -1.80; Nb 1.65 -0.87 1.87; Nb -1.65 -0.87 1.87; Nb 1.65 -0.87 -1.87; Nb -1.65 -0.87 -1.87; B 1.44 -2.62 0.00; B -1.44 -2.62 0.00; B -3.11 0.05 0.00; B 3.11 0.05 0.00; B 1.57 2.76 0.00; B -1.57 2.76 0.00; B 0.00 0.05 3.36; B 0.00 0.05 -3.36", "strain energy of the fixed cell, eV": 0.28}}}, "notes_on_the_results": {"doubts": ["In r²SCAN this ideal crystal would gain by forming vacancies at any chemical potentials, so a real one probably differs from it, and nothing is given for an equilibrium."]}, "run_times": ["r²SCAN relaxation of the perfect supercell, in our DFT code (192 atoms): 84 s on 16 vCPUs (AMD EPYC).", "r²SCAN single points at the full cutoff, on the fine mesh with a search for lower electronic states, and on the coarse mesh, in our DFT code (192 atoms): 915 s on 16 vCPUs (AMD EPYC).", "single points in PBEsol, RPBE, optB86b-vdW, in our DFT code (192 atoms): 191 s on 8 vCPUs (AMD EPYC).", "relaxations of a reference crystal or molecule in each functional, in our DFT code, 8 runs (1 to 36 atoms): 4 to 37 s each on 8 vCPUs (AMD EPYC).", "a search for single sites' forms with the learned potential PET-OMat-S 1.0, which only proposes structures, 2 runs (192 atoms): 83 to 91 s each on 4 vCPUs (Intel Xeon).", "r²SCAN relaxations of one site, in our DFT code, 2 runs (192 atoms): 339 to 448 s each on 8 vCPUs (AMD EPYC 9755).", "r²SCAN single points at the full cutoff, on the fine mesh with a search for lower electronic states, and on the coarse mesh, in our DFT code, 8 runs (192 to 193 atoms): 34 to 41 s each on one H100.", "single points in PBEsol, RPBE, optB86b-vdW, in our DFT code, 3 runs (192 to 193 atoms): 11 to 41 s each on one H100.", "a search for forms and paths with the learned potential PET-OMat-S 1.0, which only proposes structures (193 atoms): 4,444 s on 8 vCPUs (AMD EPYC).", "a stretch of the search for the lowest path, which is many r²SCAN relaxations and elastic bands, in our DFT code, 2 runs (193 atoms): 850 to 1,483 s each on one H100.", "a search for forms and paths with the learned potential PET-MAD-S 1.6, which only proposes structures (193 atoms): 8,028 s on 8 vCPUs (AMD EPYC)."]}